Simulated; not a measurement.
{"series": "Ordered monolayers: R = undec-10-enyl; bare Ta(110); 3.72 molecules per nm²", "what_changes": "the head", "about": "These values are gathered from the members' own records, and the series may have further members that aren't given here. A pair of members is compared in the methods that have both. The methods disagree on it if two put it in opposite orders, each by more than any stated margin, and it's otherwise too close to tell if one is within that margin. Signs are counted likewise. A percentage is null where the mean size is within the margin. Agreement between methods doesn't show that they're right.", "quantities": [{"quantity": "the energy of the equation, per molecule, in eV", "methods_and_checks": ["Plane-wave PAW DFT in VASP 6.6.1, at 0 K with no vibrations. rev-vdW-DF2 relaxed the structures, and r²SCAN+rVV10, optB88-vdW and BEEF-vdW are single points on those. These calculations missed our marks against measured monolayers, as their changes of work function are off by 69 to 87%, mostly too negative, and their energies are unchecked. A second, harder search of 55 random layers found a packing over 0.1 eV lower for 3 of them, by up to 0.3 eV (16%). It moved their changes of work function, which depend strongly on the packing, by about 0.14 eV (12%) on average, and by up to 1.6 eV."], "members": [{"member": "R–COOH → RCOO* + ½ H₂", "note": "A carboxylate has bent over, and binds through its carbon too, with two single C–O bonds. Its dipole is unlike the upright form's.", "rev-vdW-DF2": -4.3, "r²SCAN+rVV10": -4.71, "optB88-vdW": -4.67, "BEEF-vdW": -3.59}, {"member": "R–PO(OH)₂ → RPO₃H* + ½ H₂", "rev-vdW-DF2": -3.92, "r²SCAN+rVV10": -4.21, "optB88-vdW": -4.38, "BEEF-vdW": -3.35}, {"member": "R–SH → RS* + ½ H₂", "rev-vdW-DF2": -3.63, "r²SCAN+rVV10": -3.93, "optB88-vdW": -3.87, "BEEF-vdW": -3.24}], "agreement": {"margin": 0.1, "all methods": {"on_each_member's_sign": {"agree": 3, "disagree": 0}, "on_each_pair's_order": {"agree": 3, "disagree": 0}}, "r²SCAN+rVV10 against rev-vdW-DF2": {"on_each_member's_sign": {"agree": 3, "disagree": 0}, "on_each_pair's_order": {"agree": 3, "disagree": 0}, "mean_difference": -0.333, "mean_absolute_difference_as_percent_of_the_mean_size": 8.4, "mean_absolute_difference_in_changes_between_members_as_percent_of_their_mean_size": 17.9}, "optB88-vdW against rev-vdW-DF2": {"on_each_member's_sign": {"agree": 3, "disagree": 0}, "on_each_pair's_order": {"agree": 3, "disagree": 0}, "mean_difference": -0.357, "mean_absolute_difference_as_percent_of_the_mean_size": 9.0, "mean_absolute_difference_in_changes_between_members_as_percent_of_their_mean_size": 32.8}, "BEEF-vdW against rev-vdW-DF2": {"on_each_member's_sign": {"agree": 3, "disagree": 0}, "on_each_pair's_order": {"agree": 3, "disagree": 0}, "mean_difference": 0.557, "mean_absolute_difference_as_percent_of_the_mean_size": 14.1, "mean_absolute_difference_in_changes_between_members_as_percent_of_their_mean_size": 47.8}}}, {"quantity": "the change of work function, in eV", "methods_and_checks": ["Plane-wave PAW DFT in VASP 6.6.1, at 0 K with no vibrations. rev-vdW-DF2 relaxed the structures, and r²SCAN+rVV10, optB88-vdW and BEEF-vdW are single points on those. These calculations missed our marks against measured monolayers, as their changes of work function are off by 69 to 87%, mostly too negative, and their energies are unchecked. A second, harder search of 55 random layers found a packing over 0.1 eV lower for 3 of them, by up to 0.3 eV (16%). It moved their changes of work function, which depend strongly on the packing, by about 0.14 eV (12%) on average, and by up to 1.6 eV."], "members": [{"member": "R–COOH → RCOO* + ½ H₂", "note": "A carboxylate has bent over, and binds through its carbon too, with two single C–O bonds. Its dipole is unlike the upright form's.", "rev-vdW-DF2": -1.12, "r²SCAN+rVV10": -1.28, "optB88-vdW": -1.06, "BEEF-vdW": -1.02}, {"member": "R–PO(OH)₂ → RPO₃H* + ½ H₂", "rev-vdW-DF2": -2.12, "r²SCAN+rVV10": -2.28, "optB88-vdW": -2.1, "BEEF-vdW": -2.06}, {"member": "R–SH → RS* + ½ H₂", "rev-vdW-DF2": -1.89, "r²SCAN+rVV10": -2.03, "optB88-vdW": -1.86, "BEEF-vdW": -1.81}], "agreement": {"margin": 0.3, "all methods": {"on_each_member's_sign": {"agree": 3, "disagree": 0}, "on_each_pair's_order": {"agree": 2, "disagree": 0, "too_close_to_tell": 1}}, "r²SCAN+rVV10 against rev-vdW-DF2": {"on_each_member's_sign": {"agree": 3, "disagree": 0}, "on_each_pair's_order": {"agree": 2, "disagree": 0, "too_close_to_tell": 1}, "mean_difference": -0.153, "mean_absolute_difference_as_percent_of_the_mean_size": 9.0, "mean_absolute_difference_in_changes_between_members_as_percent_of_their_mean_size": 2.0}, "optB88-vdW against rev-vdW-DF2": {"on_each_member's_sign": {"agree": 3, "disagree": 0}, "on_each_pair's_order": {"agree": 2, "disagree": 0, "too_close_to_tell": 1}, "mean_difference": 0.0367, "mean_absolute_difference_as_percent_of_the_mean_size": 2.1, "mean_absolute_difference_in_changes_between_members_as_percent_of_their_mean_size": 4.0}, "BEEF-vdW against rev-vdW-DF2": {"on_each_member's_sign": {"agree": 3, "disagree": 0}, "on_each_pair's_order": {"agree": 2, "disagree": 0, "too_close_to_tell": 1}, "mean_difference": 0.08, "mean_absolute_difference_as_percent_of_the_mean_size": 4.7, "mean_absolute_difference_in_changes_between_members_as_percent_of_their_mean_size": 4.0}}}]}